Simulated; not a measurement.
{"formula": "Sr6N3Br2Cl", "space_group": "P-3m1", "property": "band gap", "method": {"name": "HSE06, without phonons or spin–orbit coupling, but for the values that name the coupling", "program": "dft", "known_error": "In our tests on 150 semiconductors to which it gave 1 to 4 eV, HSE06 missed the measured gap by 0.3 eV on average, and was up to about 1 eV too narrow in ionic ones."}, "structure": {"cell": {"a": 3.918, "c": 21.691}, "sites": [["Sr", "2c", 0, 0, 0.2771], ["Sr", "2d", "1/3", "2/3", 0.0615], ["Sr", "2d", "1/3", "2/3", 0.5999], ["N", "1a", 0, 0, 0], ["N", "2d", "1/3", "2/3", 0.3386], ["Br", "2d", "1/3", "2/3", 0.8307], ["Cl", "1b", 0, 0, 0.5]], "relaxed_in": "r²SCAN", "starting_structure": "a guess, made by putting other elements into another crystal's structure, and relaxing or resizing it with learned potentials"}, "values": {"band_gap_eV": 2.93, "gap_type": "direct", "valence_top_at": "M", "conduction_bottom_at": "M", "least_direct_gap_eV": 2.93, "band_gap_with_spin_orbit_eV": 2.91}, "ground_state": {"method": "r²SCAN", "program": "dft", "energy_above_hull_meV_per_atom": 0, "band_gap_eV": 2.26, "magnetic_order": "none"}, "notes_on_the_results": {"notes": ["The conduction bands are as low at Γ, to within 0.01 eV.", "The gap with spin–orbit coupling is HSE06's, less the 0.02 eV that the coupling takes from the gap in r²SCAN on this structure."]}, "run_times": {"this_property": ["HSE06 single point with band energies (12 atoms, 36 k-points, bands at 3 k-points): 24 s on 16 vCPUs (Intel Xeon).", "r²SCAN+SOC single point with band energies (12 atoms, 36 k-points, with a search for the band edges over many further k-points): 34 s on 16 vCPUs (Intel Xeon).", "Together these used 15 vCPU-minutes.", "Of these, the runs added for a study of the band edges with spin–orbit coupling (methods run: r²SCAN+SOC) used 9.1 vCPU-minutes.", "A calculation may also rest on runs that weren't added for it."]}}